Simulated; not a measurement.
{"formula": "Ta3NiAl2N", "space_group": "Fd-3m", "property": "plasma frequency and Fermi velocity", "method": {"name": "r²SCAN", "program": "The DFT code and BoltzTraP2 26.3.1", "known_error": "In our tests on 28 metals, its plasma frequencies missed the measured ones by 13% in the median and were mostly too high, most of all in the magnets Fe and FeSn, at 1.7 and 2.6 times the measured."}, "notes": ["BoltzTraP2 interpolated the bands from 2600 irreducible k-points. The sums over the Fermi surface are at 300 K, without spin–orbit coupling. The plasma frequency is Drude's, unscreened. All electrons are taken to have one mean free path λ, which isn't calculated. Correlations that make electrons heavier are left out."], "values": {"plasma_frequency_eV": 1.64, "rms_fermi_velocity_1e5_m_per_s": 1.95, "resistivity_times_mean_free_path_1e-16_ohm_m2": 38.7}, "structure": {"origin_choice": 2, "cell": {"a": 11.498}, "sites": [["Ta", "48f", 0.4379, 0.125, 0.125], ["Ni", "16c", 0, 0, 0], ["Al", "32e", 0.2075, 0.2075, 0.2075], ["N", "16d", 0.5, 0.5, 0.5]], "relaxed_in": "r²SCAN", "starting_structure": "a guess, made by putting other elements into another crystal's structure, and relaxing or resizing it with learned potentials"}, "ground_state": {"method": "r²SCAN", "program": "dft", "energy_above_hull_meV_per_atom": 0, "magnetic_order": "none"}, "notes_on_the_results": {"notes": ["On their own k-mesh, these sums have 0.37 states per eV and atom at the Fermi level."]}, "run_times": {"this_property": ["r²SCAN single point with band energies, 17 runs (28 atoms, 5×5×5 k-mesh): from 10 s (bands at 16 k-points) to 2.6 min (bands at 650 k-points) on 16 vCPUs, summing to 14 min.", "BoltzTraP2, band interpolation and Boltzmann transport, 7 runs (28 atoms, 10 bands): from 3 s (29 irreducible k-points) to 2.1 min (2,600 irreducible k-points) on 4 vCPUs (AMD EPYC), summing to 3.0 min.", "Together these used 4.1 vCPU-hours."]}}